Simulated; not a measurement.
{"material": "amorphous Si₇₅Al₁₆Y₉ oxide", "family": "silicate, aluminate and oxynitride glasses", "design": {"Al": 16, "Mg": 0, "Sr": 0, "La": 0, "Y": 9, "Sc": 0, "Ta": 0, "Ti": 0, "nitrogen": 0}, "nominal_atomic_percent": {"Si": 26.09, "Al": 5.57, "Y": 3.13, "O": 65.22}, "method": "One small cell of this glass, which a learned potential quenched from the melt. r²SCAN in the DFT code relaxed the atoms without spin, in a cell whose volume the potential had set, and HSE06 was run on the result. A gap lies between a cell's highest filled and lowest empty levels at Γ, so tail and defect states count. The formation energy is from the elements' crystals and O₂ and N₂ molecules, with no correction. The quench is many orders of magnitude faster than any real melt's, and the glass has no hydrogen or pores, so a deposited film may be denser or lighter. This composition may crystallise or unmix when it is really melted.", "check_against_measurements": "None of these values has been checked against measurements.", "atoms_in_the_cell": {"Al": 5, "O": 54, "Si": 21, "Y": 3}, "shows_crystalline_order": false, "formation_energy_ev_per_atom": -3.002, "r2scan_gap_ev": 4.7, "hse06_gap_ev": 5.801, "relaxation": {"converged": true, "steps": 8, "energy_change_ev": -0.116, "largest_force_left_ev_per_angstrom": 0.035}, "structure_from_the_learned_potential": {"cubic_cell_side_angstrom": 10.66, "positions_angstrom": {"Al": [[4.216, 0.916, 0.299], [10.044, 5.225, 6.645], [3.581, 5.325, 7.697], [5.92, 10.649, 8.559], [8.66, 5.339, 1.404]], "O": [[8.46, 4.86, 10.408], [8.577, 6.232, 6.592], [7.951, 1.713, 2.339], [2.008, 0.007, 3.301], [6.391, 4.153, 5.5], [4.599, 10.234, 3.355], [10.102, 4.616, 8.398], [5.72, 0.235, 10.297], [2.076, 9.228, 9.298], [9.091, 7.114, 4.043], [4.452, 5.73, 6.191], [8.323, 8.84, 5.798], [0.896, 3.032, 9.87], [4.581, 8.633, 5.35], [4.231, 6.42, 8.851], [10.384, 8.339, 10.04], [4.838, 9.46, 7.845], [3.018, 10.346, 0.735], [0.193, 8.791, 2.757], [9.822, 3.595, 5.916], [2.008, 4.822, 8.17], [6.553, 7.018, 9.5], [7.295, 6.078, 2.134], [9.188, 1.005, 6.051], [7.442, 10.612, 7.597], [9.131, 2.371, 9.504], [3.152, 2.367, 7.119], [0.532, 6.523, 6.426], [1.062, 1.671, 5.822], [4.296, 8.323, 10.563], [2.946, 10.516, 6.311], [0.698, 5.719, 10.375], [5.078, 5.468, 3.493], [5.426, 7.901, 2.84], [9.379, 4.003, 2.208], [9.843, 6.879, 1.487], [3.751, 2.075, 9.732], [3.43, 1.718, 4.545], [0.207, 9.014, 7.566], [4.112, 1.594, 1.965], [7.631, 3.909, 8.043], [5.548, 1.61, 7.803], [10.149, 2.027, 3.763], [2.811, 8.231, 3.407], [2.639, 8.006, 6.938], [10.32, 1.72, 1.145], [4.772, 4.059, 8.17], [1.824, 7.827, 0.803], [8.248, 9.07, 2.431], [4.998, 6.1, 0.858], [6.61, 6.769, 5.246], [7.018, 0.394, 4.982], [0.119, 0.346, 9.514], [0.947, 8.884, 5.134]], "Si": [[1.049, 8.046, 6.525], [2.826, 8.926, 0.051], [1.476, 9.164, 3.646], [5.063, 6.983, 10.115], [5.736, 6.366, 2.279], [5.572, 5.46, 5.029], [8.75, 3.907, 9.183], [9.419, 8.038, 2.718], [10.503, 1.803, 10.206], [9.401, 2.401, 2.349], [8.023, 10.405, 6.104], [8.17, 7.267, 5.382], [4.275, 2.522, 8.297], [4.336, 8.651, 3.768], [2.647, 1.398, 5.951], [3.456, 0.795, 3.188], [10.253, 2.109, 5.359], [0.9, 4.541, 9.264], [0.403, 7.2, 0.323], [0.485, 9.464, 9.097], [3.783, 9.162, 6.691]], "Y": [[7.136, 2.412, 6.449], [6.861, 10.648, 2.739], [6.463, 5.772, 7.781]]}}, "structure_relaxed_by_dft": {"cubic_cell_side_angstrom": 10.66, "positions_angstrom": {"Al": [[4.156, 0.93, 0.286], [10.087, 5.227, 6.64], [3.603, 5.298, 7.721], [5.902, 10.633, 8.573], [8.646, 5.327, 1.392]], "O": [[8.428, 4.865, 10.389], [8.613, 6.229, 6.592], [7.947, 1.7, 2.286], [2.0, 0.038, 3.321], [6.382, 4.137, 5.501], [4.6, 10.256, 3.319], [10.105, 4.608, 8.4], [5.662, 0.256, 10.292], [2.09, 9.22, 9.309], [9.128, 7.127, 4.064], [4.481, 5.744, 6.227], [8.321, 8.842, 5.818], [0.889, 3.044, 9.893], [4.596, 8.644, 5.331], [4.307, 6.373, 8.87], [10.395, 8.348, 10.044], [4.882, 9.399, 7.839], [2.993, 10.33, 0.764], [0.206, 8.803, 2.741], [9.919, 3.615, 5.899], [2.013, 4.848, 8.206], [6.577, 7.042, 9.567], [7.301, 6.083, 2.16], [9.136, 1.06, 6.055], [7.419, 10.651, 7.577], [9.123, 2.363, 9.515], [3.093, 2.405, 7.075], [0.56, 6.543, 6.418], [1.044, 1.585, 5.778], [4.306, 8.324, 10.565], [3.005, 10.534, 6.326], [0.68, 5.727, 10.375], [5.085, 5.471, 3.525], [5.439, 7.913, 2.84], [9.374, 3.987, 2.167], [9.84, 6.878, 1.492], [3.645, 2.027, 9.682], [3.44, 1.733, 4.527], [0.224, 9.014, 7.573], [4.074, 1.635, 1.938], [7.617, 3.901, 8.049], [5.458, 1.556, 7.775], [10.109, 2.022, 3.754], [2.817, 8.26, 3.402], [2.659, 8.028, 6.936], [10.327, 1.693, 1.138], [4.762, 4.007, 8.16], [1.839, 7.796, 0.795], [8.263, 9.057, 2.438], [5.009, 6.096, 0.89], [6.632, 6.764, 5.27], [7.014, 0.365, 4.951], [0.14, 0.349, 9.507], [0.947, 8.904, 5.134]], "Si": [[1.078, 8.067, 6.522], [2.829, 8.917, 0.068], [1.488, 9.188, 3.642], [5.079, 6.976, 10.157], [5.737, 6.362, 2.309], [5.584, 5.458, 5.059], [8.747, 3.895, 9.182], [9.434, 8.04, 2.73], [10.502, 1.799, 10.205], [9.398, 2.386, 2.325], [8.004, 10.415, 6.091], [8.192, 7.266, 5.394], [4.203, 2.491, 8.272], [4.34, 8.683, 3.747], [2.638, 1.391, 5.913], [3.45, 0.818, 3.165], [10.247, 2.109, 5.351], [0.898, 4.544, 9.279], [0.406, 7.207, 0.33], [0.51, 9.465, 9.102], [3.817, 9.166, 6.683]], "Y": [[7.041, 2.392, 6.479], [6.883, 10.651, 2.705], [6.468, 5.805, 7.851]]}}, "run_times": ["a learned potential's quench at 7 K/ps in LAMMPS, 4 melts to a run, 4 runs (400 to 402 atoms): 2,913 to 4,844 s each on 4 vCPUs (AMD EPYC, Intel Xeon).", "a learned potential's quench of 6 small cells in LAMMPS (78 atoms): 166 s on 4 vCPUs (AMD EPYC).", "r²SCAN relaxation, 6 runs (78 to 83 atoms): 16 to 62 s each on 16 vCPUs (AMD EPYC, Intel Xeon).", "r²SCAN single point, 6 runs (78 to 83 atoms): 6 to 31 s each on 16 vCPUs (AMD EPYC, Intel Xeon).", "HSE06 single point, 6 runs (78 to 83 atoms): 12 to 67 s each on 16 vCPUs (AMD EPYC, Intel Xeon)."]}